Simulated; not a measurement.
{"property": "local vibrational modes of a defect", "host": "rutile TiO₂", "formula": "TiO2", "defect": "a vacancy of Ti paired with an interstitial H", "symbol": "v_Ti–H_i", "charge": "-3", "space_group_of_the_host": "P4_2/mnm", "series": ["Local modes of an interstitial H paired with another defect, in rutile TiO₂", "Local modes of v_Ti–H_i in rutile TiO₂, by charge", "Local modes of v_Ti–H_i(-3) across hosts"], "method": "Every value is calculated by DFT, and not measured, in the plane-wave PAW program VASP 6.6.1, and is in the meta-GGA r²SCAN unless it's under another method's name. The cell has 78 sites, on the lattice of r²SCAN in our DFT code, with one mean-value k-point, a cutoff of 500 eV and the PAW files H_GW, O_GW_new and Ti_sv_GW. Its charge has a uniform background, and its forces no correction for that. Each run began with a rough one in PBEsol, from neutral atoms, whose mismatch in charge can set off a BRMIX warning there. The form and spin that it starts from were the lowest at this charge in HSE06, in a search of many sites, shapes and spins in our DFT code, on an earlier build, in which this charge is stable for some Fermi levels. That leaves out states whose carrier spreads into the host's bands. Such a search misses a lower form in about 4% of cases. r²SCAN relaxed that start, and moved the light atom (H#1) by ±0.02 Å along three axes. The other force constants began as the perfect supercell's in r²SCAN, with guessed springs for new bonds. Those that a local mode needs were then calculated, by further moves along it, until at least 95% of it lay along calculated moves. That analysis is by our own code. To compare methods, the screened hybrid HSE06 and the GGAs PBEsol and RPBE were each set to relax the defect in that cell, and to move it there along the highest of those modes, up to three (only the highest of a degenerate set), allowing for a small change in their shape. All keep that one lattice. Each method's own would change its values. A stretch's anharmonic levels solve Schrödinger's equation on r²SCAN's curve along that mode alone. That leaves out its coupling to bends, rotation and the neighbours' own motion, which matters most for H between two atoms or in a strong hydrogen bond. There is no dispersion term, spin–orbit coupling, temperature or zero-point expansion of the lattice.", "lab_check": "For modes of H, r²SCAN passed a check against 43 measured lines, mostly stretches, in Si, Ge, III–V and II–VI compounds and oxides. Taking the anharmonic fundamental where one is given, it was 3.3% off on average and 12% at worst, and its changes between defects in one host were 15% off, with the right sign in all 61 that were over 3%. Ten of those stretches have only a harmonic value, which was 5% too high on average. With the same anharmonic shifts, HSE06 was about 4% off (mostly too high), PBEsol 6% (mostly too low) and RPBE 3%. Over both H and heavier atoms, 45 isotope shifts were 4.6% off. Most of the measured lines were read in abstracts, reviews and tables, and no mode in a gap of the host's bands was among them.", "known_error": "In 95 defects in oxides, nitrides and other crystals with wide gaps, a cell of about twice this size changed local modes by 0.5% on average and 2.6% at most, but for one that relaxed otherwise. A 2×2×2 k-mesh changed those of about 120 defects by 0.2% on average and 3% at most. Harder PAW files at 950 eV changed 115 defects' modes by 0.5% on average and 7% at most. Moving every atom changed three defects' by at most 0.2%. A mode near a band's edge can count as local in one cell and not in another, and one can be missed if it's weakly localised, above all in a gap, or if it lies mostly on a displaced neighbour. Under 1,000 cm⁻¹ HSE06's values, which come from its forces, are now and then rough. ", "definitions": "A local mode here lies outside the perfect crystal's phonon bands (over 1% above their top, or in a gap and 2.5% clear of them), and has at least 30% of its kinetic energy on the light atoms and their neighbours. The defect's other atoms may have modes of their own, which are given apart, and only where they were calculated and lie over 2% above the bands. The point group is that of the atoms within about 3 Å of the defect, to 0.05 Å. Modes that it makes degenerate are given as one, at their mean, since the cell's shape and its k-points can split them, and can lower the point group too. Wavenumbers are harmonic unless they're called anharmonic, and are for each element's commonest isotope. Whether a mode shows in infrared absorption or Raman scattering isn't calculated. A light atom's force constants and own wavenumbers are with every other atom held, along its three principal axes, and aren't lines of a spectrum. Its quartiles are those of the wavenumbers among which its kinetic energy along that axis is shared once all atoms move. Inside the host's bands these are rough, since they rest mostly on the perfect crystal's force constants, and are no sharp lines. A small v is a vacancy.", "notes": ["In r²SCAN the perfect supercell has unstable modes, down to 63i cm⁻¹, so the host may itself distort about the defect.", "HSE06 gave no result. Its relaxation stopped with forces of 0.08 eV/Å."], "structure_in_r²SCAN": {"shape": "One H lies between the sites, with 1 O at 0.97 Å. A 6-fold site of Ti is empty, 1.12 Å from the H.", "point_group": "Cs", "atoms_Å": {"H#1": "0.000 0.000 0.000", "O#2": "-0.263 -0.270 0.897", "O#3": "-0.291 -0.296 -2.170"}, "largest_force_left_eV/Å": 0.01}, "electrons_in_r²SCAN": {"net_spin_μB": 0, "least_gap_within_one_spin_at_the_k_point_eV": 2.59, "energies_of_other_net_spins_above_it_unrelaxed_eV": {"2 μB": 2.58}}, "top_of_the_host's_phonon_bands_in_r²SCAN": "835 cm⁻¹, from the force constants of a perfect cell of 144 sites. Those lack the long-range field of the longest longitudinal optical waves, which may lie higher, or in a gap. Without that field a gap among the optical bands can also close, and a mode in it then isn't listed.", "local_modes": [{"r²SCAN_wavenumber_cm⁻¹": 3605, "degeneracy": 1, "lies": "332% above the host's phonon bands", "motion": "It mainly stretches O#2–H#1.", "shares_of_its_kinetic_energy": {"H#1": 0.94, "O#2": 0.06}, "moves_for_a_longest_of_1": {"H#1": "0.27 0.28 -0.92", "O#2": "-0.02 -0.02 0.06"}, "changes_of_bonds_with_those_moves": {"H#1–O#2": 1.06}, "direction_of_H#1's_move": "23° from the c axis", "isotopes_in_r²SCAN": [{"change": "D in place of H at H#1", "wavenumber_cm⁻¹": 2623, "shift_cm⁻¹": -981.9, "ratio_of_H's_to_D's": 1.374}, {"change": "¹⁸O in place of ¹⁶O at O#2", "wavenumber_cm⁻¹": 3594, "shift_cm⁻¹": -11.6}], "anharmonic_in_r²SCAN": {"fundamental_cm⁻¹": 3422, "change_from_the_harmonic_%": -5.1, "first_overtone_cm⁻¹": 6650, "fundamental_with_D_cm⁻¹": 2527, "ratio_of_H's_to_D's": 1.354, "change_in_O#2–H#1_in_Å_and_energy_in_eV": ["-0.253 2.900", "-0.126 0.497", "0.000 0.000", "0.126 0.271", "0.253 0.825", "0.379 1.424", "0.506 1.955"]}, "by_method_cm⁻¹": {"r²SCAN": 3605, "PBEsol": 3456, "RPBE": 3539, "r²SCAN with harder PAW files at 950 eV": 3624}, "methods'_range_as_%_of_their_mean": 4.2}, {"r²SCAN_wavenumber_cm⁻¹": 988, "degeneracy": 1, "lies": "18% above the host's phonon bands", "motion": "H#1 moves across its bond to O#2: a bend, or wag.", "shares_of_its_kinetic_energy": {"H#1": 0.88, "O#2": 0.08}, "moves_for_a_longest_of_1": {"H#1": "-0.66 -0.65 -0.39", "O#2": "0.05 0.05 0.03"}, "direction_of_H#1's_move": "67° from the c axis", "isotopes_in_r²SCAN": [{"change": "D in place of H at H#1", "no_value": "It then mixes with other modes, or no longer counts as local."}, {"change": "¹⁸O in place of ¹⁶O at O#2", "wavenumber_cm⁻¹": 984, "shift_cm⁻¹": -4.5}], "by_method_cm⁻¹": {"r²SCAN": 988, "PBEsol": 938, "RPBE": 966, "r²SCAN with harder PAW files at 950 eV": 978}, "methods'_range_as_%_of_their_mean": 5.2}], "light_atoms_in_r²SCAN": [{"atom": "H#1", "neighbours_Å": {"O#2": 0.973}, "nearest_N_O_or_F_that_it_faces": "O#3, at 2.21 Å from it and 3.07 Å from O#2, with an angle of 146° at the H", "principal_axes": [{"axis": "-0.27 -0.28 0.92", "force_constant_eV/Å²": 45.4, "own_wavenumber_cm⁻¹": 3501, "quartiles_cm⁻¹": [3610, 3610, 3610]}, {"axis": "0.66 0.64 0.39", "force_constant_eV/Å²": 3.34, "own_wavenumber_cm⁻¹": 949, "quartiles_cm⁻¹": [990, 990, 990]}, {"axis": "-0.70 0.71 0.01", "force_constant_eV/Å²": 0.5, "own_wavenumber_cm⁻¹": 368, "quartiles_cm⁻¹": [210, 320, 500]}], "harmonic_zero_point_energy_saved_by_D_meV": 84}], "bonds_by_method_Å": {"H#1–O#2": {"r²SCAN": 0.973, "PBEsol": 0.987, "RPBE": 0.978, "r²SCAN with harder PAW files at 950 eV": 0.972}, "H#1···O#3": {"r²SCAN": 2.209, "PBEsol": 2.196, "RPBE": 2.135, "r²SCAN with harder PAW files at 950 eV": 2.214}}, "host_crystal": {"primitive_cell_Å": ["0.0000 0.0000 2.9532", "4.5962 0.0000 0.0000", "0.0000 4.5962 0.0000"], "supercell_matrices": {"78 sites": [[-1, -2, 0], [3, 0, -1], [0, -1, 2]]}}, "run_times": ["r²SCAN relaxation, force constants and local modes, in VASP, in the small cell (78 atoms): 4,987 s on 16 vCPUs (AMD EPYC).", "another method's or cell's relaxation and displacements, in VASP, with no result: 5,234 s on 32 vCPUs (Intel Xeon).", "PBEsol relaxation and displacements, in VASP, in the small cell (78 atoms): 2,306 s on 16 vCPUs (AMD EPYC).", "RPBE relaxation and displacements, in VASP, in the small cell (78 atoms): 3,109 s on 16 vCPUs (AMD EPYC).", "another method's or cell's relaxation and displacements, in VASP, with no result as it passed its time limit: 43,204 s on 16 vCPUs (Intel Xeon).", "r²SCAN relaxation and displacements, in VASP, in the small cell, with harder PAW files at 950 eV, begun again by direct minimisation as density mixing had failed (78 atoms): 36,388 s on 60 vCPUs (Intel Xeon).", "r²SCAN single point at another spin, in VASP, in the small cell (78 atoms): 558 s on 16 vCPUs (Intel Xeon)."]}